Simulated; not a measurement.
{"formula": "Sc3Mn2Si3", "space_group": "Cmcm", "property": "magnetocrystalline anisotropy and orbital moments", "method": {"name": "r²SCAN with spin–orbit coupling, in the projected form, by second variation, summed by tetrahedra, without the spins' canting", "program": "dft", "known_error": "On 20 ferromagnetic metals in our tests, given their measured structures and orders, it had the measured easy direction for 16 and the anisotropy constant within a factor of two for 10, but another order can reverse its sign. r²SCAN has no unique form for spins that can tilt. On 60 random magnets with small cells, in the DFT code but with smearing, older PAW data and coarser k-meshes, the spin–orbit part in its multicollinear form, which we trust less, differed from the projected form's by a median of 21%, and had the other sign for 6."}, "notes": ["These values belong to the calculated collinear order, which may well not be the real one, and another order would have others.", "In the calculated order, spins are opposed in all of the Mn–Mn pairs at 3.06 Å and in none at 3.97 Å. The real crystal's pattern can be another.", "The anisotropy is for 0 K, and includes the dipolar energy. We haven't tested the orbital moments against measurements.", "An element's sites are numbered as they come in the structure.", "The remaining notes are on the crystal's structure and ground state.", "r²SCAN can give a metal moments that are too large, or that the real one lacks, and can choose the wrong order."], "structure": {"cell": {"a": 3.969, "b": 10.389, "c": 13.135}, "sites": [["Sc", "4c", 0, 0.1443, 0.25], ["Sc", "8f", 0, 0.4302, 0.1149], ["Mn", "8f", 0, 0.2801, 0.5855], ["Si", "4c", 0, 0.844, 0.25], ["Si", "8f", 0, 0.1046, 0.0407]], "relaxed_in": "r²SCAN", "starting_structure": "a guess, made by putting other elements into another crystal's structure, and relaxing or resizing it with learned potentials"}, "values": {"anisotropy_constant_MJ_per_m3": 0.15, "anisotropy_energy_meV_per_magnetic_atom": 0.062, "easy_axis": "a", "hard_axis": "b", "direction_is_clear_of_the_k_point_error": true, "orbital_moments_μB": {"spins along a": {"Sc1": -0.002, "Mn": 0.013}, "spins along c": {"Sc1": -0.002, "Mn": 0.013}}}, "ground_state": {"method": "r²SCAN", "program": "dft", "energy_above_hull_meV_per_atom": 2, "magnetic_order": "antiferromagnetic"}, "notes_on_the_results": {"notes": ["Spin–orbit coupling is added to the collinear state by second variation. In r²SCAN the spin moments within atomic spheres are Sc1 ±0.25, Sc2 ±0.04, Mn ±3.14, Si1 ±0.05 μB.", "The easiest direction is a. Spins along c cost 0.062 meV per magnetic atom more, and along b, the hardest, 0.065. The barrier between the first two is K = 0.147 MJ/m³, to within about 0.017 from the k-points and how they are summed.", "In meV per magnetic atom, the energy along c less that along a is made of +0.0291 from spin–orbit coupling in second variation with smearing, +0.0009 from removing the smearing and +0.0319 from the dipolar fields between the atoms (without a sample's shape). Half the change in each element's spin–orbit energy is Sc −0.0034, Mn +0.0283, Si +0.0040. That splits what two elements cause together equally between them, and would add up to the first part if second order were exact.", "Orbital moments are means over a site's atoms, projected on orthogonalised (Löwdin) atomic orbitals, in second variation, and positive where parallel to the atom's spin.", "The dipolar part is summed over the spin density of the run without spin–orbit coupling. It leaves out each atom's field on itself, taking an atom to be all the points that lie nearest to it. With touching spheres as the atoms, it would be +0.0309 meV per magnetic atom, in place of +0.0319.", "In its projected form, r²SCAN sees the spin density only along the direction that is being tested, so a tilt of the spins away from that direction has no exchange field. Symmetry lets the spins cant when they lie along some of these directions. The projected form leaves out the energy of that canting, which can exceed the whole anisotropy, and reverse its sign.", "The finest k-mesh has 1,440 points. The directions' energies are summed on it by tetrahedra, which have no smearing but converge more slowly with the k-mesh. The density, the spin and orbital moments and the elements' shares have a Gaussian smearing of 0.1 eV. The PAW data and the cutoff, of 528 eV, are the defaults of the DFT code."]}, "run_times": {"this_property": ["r²SCAN single point (16 atoms, 180 k-points, spin-polarised): 69 s on 8 vCPUs (Intel Xeon).", "NumPy and SciPy, dipolar sum over the spin density: 10 s on 8 vCPUs (Intel Xeon).", "r²SCAN single point with force-theorem magnetic anisotropy, continued from the converged state (16 atoms, 180 k-points, 1,440-point k-mesh for the non-self-consistent bands, spin-polarised): 13 min on 8 vCPUs (Intel Xeon).", "Together these used 1.9 vCPU-hours."]}}